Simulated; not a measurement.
{"material": "Pm-3m TmTl(111) on R3m InSe(0001)", "family": "metals on semiconductors and insulators", "design": {"substrate": "InSe R3m", "film": "TmTl", "fit": 1}, "method": "One abrupt interface between two stoichiometric slabs in vacuum, at 0 K, with the film strained to the substrate. Indices are on the axes of each space group's standard setting. Each crystal was relaxed beforehand in r²SCAN+rVV10 in VASP. The learned potential PET-MAD ranked its faces and endings, and with D3 chose the arrangement, and but for magnetic metals and some other magnets set the film's thinning and inner displacements and each slab's far face, which DFT holds as they are. r²SCAN+rVV10 in our DFT code (PAW, 480 eV, dipole correction) relaxed up to 6 Å on each side of the interface, and the same atoms of each slab alone, for up to three pairs of endings. The values are those of the pair with the highest work of separation less the cost of its two cuts, which is the potential's less what the bare slabs gain in DFT. Band edges are those of the unstrained bulk crystals in HSE06, plus any spin–orbit shift from r²SCAN in VASP, lined up by the atoms' potentials in each slab's middle, and followed to the interface along any field there.", "check_against_measurements": {"summary": "The barriers were compared with published measurements on 249 pairs, whatever face was measured and with a pair's two barriers related by its measured gap, and were 0.45 eV off for electrons and 0.53 for holes (root mean square), with the largest misses on wide gaps. Their differences between two substrates under one metal beat predicting none, though for electrons only narrowly without the gaps of over 5 eV, but those between two metals on one substrate didn't: they were 0.44 eV off against 0.38, though 70% of those measured at 0.2 eV or more had the right sign. The works were compared with those of 62 pairs, mostly from liquid drops on ceramics or glass and then raised by 28% (the median by which the solid metals' calculated surface energies exceed their liquids' measured surface tensions), and were 0.76 J/m² too high on average, most of all on nitrides, SiC and diamond, and their differences were worse than predicting none (1.04 against 0.54 J/m²). The dipole is unchecked. Where two metals' barriers were calculated to differ by 0.65 eV or more, the measured difference was typically a third of that, so a ranking of metals is the calculation's, and may not hold in real contacts. The 25 electron barriers that were calculated at 0.6 eV or less, with 1.5 eV or more for holes, were 0.5 eV too low on average. About a fifth of the library was added after this comparison: most of its magnets, ordered alloys and semimetals, every crystal of over 24 atoms, and those with Pr, Nd or a noble gas. Eleven electron barriers with those metals, seven of them Cr's, were then 0.77 eV off, or 0.43 without Cr on BN, which was 2.2 eV too low. Three more were stopped unfinished.", "properties": {"electron barrier": {"bar": "missed, with an error in a change of substrate of 0.63 eV, against a bar of 0.40 and 1.31 for predicting no change", "least_change_taken_as_resolved": "0.65 eV"}, "hole barrier": {"bar": "missed, with an error in a change of substrate of 0.80 eV, against a bar of 0.40 and 1.71 for predicting no change", "least_change_taken_as_resolved": "0.8 eV"}}, "failed": {"a barrier's change between two metals on one substrate": "an error of 0.44 eV, against a bar of 0.40 and 0.38 for predicting no change", "work of separation": "an error in a change of 1.04 J/m², against a bar of 0.45 and 0.54 for predicting no change"}}, "known_limit": "Against measurements of liquid metals on crystals with a gap, this method's works of separation did worse than predicting no change. They are those of ideal, clean faces, and can be many times the measured ones, above all on diamond, SiC and nitrides. Where our DFT code holds a lanthanide's 4f shell in the core, it uses pslibrary's PAW files with an added f projector. That projector was set by agreement with VASP, so a repeat in VASP isn't wholly independent. Our DFT code often warns that a k-mesh, which is shifted off Γ, lacks the crystal's symmetry. For 107 bulk crystals with that warning, the HSE06 gaps were within 0.1 eV of VASP's. Its effect on the slabs is untested.", "warnings": ["The 4f electrons of Tm are held in the core, as for a trivalent atom, by pslibrary's PAW files with an added f projector that was set by agreement with VASP.", "Nothing tests how far the two crystals would react in time, or whether this interface could be grown. Other faces, endings or oxygen contents can give very different values."], "caution": "Some of these results are doubtful; see the notes after them.", "substrate": {"formula": "InSe", "space_group": "R3m", "lattice_lengths_A": [4.022, 4.022, 25.297], "face": "(0001)", "cells_in_the_ending": 1, "outer_planes_before_relaxing": "Se, In at 1.3 Å", "on_the_relaxed_bare_face": "each element's outermost atom lies at a depth of 0.0 Å for Se and 1.3 Å for In", "hse06_gap_eV": 1.12, "r2scan_rvv10_gap_without_spin_orbit_coupling_eV": 0.8, "spin_orbit_coupling_included": true, "bare_ionisation_energy_eV": 5.68, "bare_electron_affinity_eV": 4.55}, "film": {"formula": "TmTl", "space_group": "Pm-3m", "lattice_lengths_A": [3.707, 3.707, 3.707], "face": "(111)", "cells_in_the_ending": 1, "outer_planes_before_relaxing": "Tm, Tl at 1.1 Å, Tm at 2.1 Å", "on_the_relaxed_bare_face": "each element's outermost atom lies at a depth of 0.0 Å for Tm and 0.4 Å for Tl", "note": "The lattice lengths are the unstrained crystal's, and the bare levels the strained film's.", "bare_work_function_eV": 3.11}, "fit": "4 cells of TmTl(111) on 7 of InSe(0001), with [01-1] along [41-50], in 98.1 Å² and 132 atoms; the film is strained by +1.5% and +1.5% in the plane and −0.8% along its normal", "values": {"electron_barrier_eV": 0.59, "hole_barrier_eV": 0.53, "work_of_separation_J_per_m2": 1.56, "shortest_distance_across_A": 2.69, "interface_dipole_eV": -2.04}, "standard_errors": {}, "definitions": {"electron_barrier_eV": "The substrate's conduction edge less the Fermi level.", "hole_barrier_eV": "The Fermi level less the substrate's valence edge.", "work_of_separation_J_per_m2": "The energy to part the interface into two relaxed slabs, with the film still strained.", "shortest_distance_across_A": "The shortest distance between an atom of the substrate and one of the film.", "interface_dipole_eV": "How far joining raises the film's levels against the substrate's, from where a common vacuum level puts them."}, "search": ["the learned potential PET-MAD, with D3's dispersion, relaxed 32 placings of 2 pairs of endings, and has a work of separation of 1.46 J/m² for this one", "InSe ends, before relaxing and in one cell of its face, in Se, In at 1.3 Å", "TmTl ends, before relaxing and in one cell of its face, in Tm, Tl at 1.1 Å, Tm at 2.1 Å", "the potential has no spin, and was given Y in place of Tm"], "other_endings": ["in the same DFT with TmTl ending in Tl, Tm at 1.1 Å, Tl at 2.1 Å, which ranks 1.17 J/m² behind: electron barrier −0.18 eV, hole barrier 1.30 eV, dipole −0.19 eV and work of separation 0.37 J/m², with a bare work function of 4.18 eV for TmTl and Tl–Se nearest across (its joined cell's furthest atom, of Tm, moved 0.48 Å; less sure, for charge in r²SCAN's own bands and a negative barrier)"], "bonding": "shortest distance across 2.69 Å (Tm–Se, the film's atom first); contacts within 1.17 times their covalent radii and 0.7 Å of both atoms' shortest: Tm–Se 15.3 per nm² at 2.69–3.04 Å, Tm–In 2.0 per nm² at 3.07–3.39 Å", "structure": {"cell_A": [[-2.011, 10.449, 0.0], [-8.044, -6.966, 0.0], [0.0, 0.0, 50.4]], "symbols": "Se In In Se Se In In Se Se In In Se Se In In Se Se In In Se Se In In Se Se In In Se Se In In Se Se In In Se Se In In Se Se In In Se Se In In Se Se In In Se Se In In Se Se In In Se Se In In Se Se In In Se Se In In Se Se In In Se Se In In Se Se In In Se Tl Tm Tl Tm Tl Tm Tl Tm Tl Tm Tl Tm Tl Tm Tl Tm Tl Tm Tl Tm Tl Tm Tl Tm Tl Tm Tl Tm Tl Tm Tl Tm Tl Tm Tl Tm Tl Tm Tl Tm Tl Tm Tl Tm Tl Tm Tl Tm", "substrate_atoms": 84, "positions_from_the_learned_potential_A": [[-4.02, 0.01, 6.98], [-6.03, -1.15, 8.25], [-6.03, -1.16, 11.05], [-4.02, 6.97, 12.32], [-6.03, -1.16, 15.42], [-4.02, -2.32, 16.69], [-4.02, -2.32, 19.48], [-6.03, -1.16, 20.75], [-4.02, -2.32, 23.85], [-6.0, -3.48, 25.23], [-8.09, -0.13, 27.88], [-3.23, -2.64, 31.18], [-6.03, 3.49, 6.98], [-8.04, 2.33, 8.25], [-8.04, 2.32, 11.05], [-4.02, 0.0, 12.32], [-8.04, 2.32, 15.42], [-6.03, 1.16, 16.69], [-6.03, 1.16, 19.48], [-8.04, 2.32, 20.75], [-6.03, 1.16, 23.85], [-8.05, -0.01, 25.06], [-9.7, 3.68, 27.89], [-6.17, 1.28, 29.08], [-2.01, 3.49, 6.98], [-4.02, 2.33, 8.25], [-4.02, 2.32, 11.05], [-0.0, 0.0, 12.32], [-4.02, 2.32, 15.42], [-2.01, 1.16, 16.69], [-2.01, 1.16, 19.48], [-4.02, 2.32, 20.75], [-2.01, 1.16, 23.85], [-4.03, -0.01, 25.17], [-6.67, 3.89, 27.93], [-2.21, 0.88, 28.79], [-4.02, 6.97, 6.98], [-6.03, 5.81, 8.25], [-6.03, 5.81, 11.05], [-2.01, 3.48, 12.32], [-6.03, 5.81, 15.42], [-4.02, 4.64, 16.69], [-4.02, 4.64, 19.48], [-6.03, 5.81, 20.75], [-4.02, 4.64, 23.85], [-6.05, 3.49, 25.16], [-5.57, -3.46, 28.09], [-4.18, 4.61, 29.1], [-6.03, -3.48, 6.98], [-8.04, -4.64, 8.25], [-8.04, -4.64, 11.05], [-6.03, 3.48, 12.32], [-8.04, -4.64, 15.42], [-8.04, 4.64, 16.69], [-8.04, 4.64, 19.48], [-8.04, -4.64, 20.75], [-8.04, 4.64, 23.85], [-8.04, -6.96, 25.1], [-2.07, 3.46, 27.94], [-7.62, -5.59, 31.06], [-8.04, 0.01, 6.98], [-2.01, 5.81, 8.25], [-2.01, 5.81, 11.05], [-6.03, -3.48, 12.32], [-2.01, 5.81, 15.42], [-8.04, -2.32, 16.69], [-8.04, -2.32, 19.48], [-2.01, 5.81, 20.75], [-8.04, -2.32, 23.85], [-2.01, 3.49, 25.09], [-4.58, 7.05, 27.83], [-8.49, -2.12, 29.66], [-8.04, -6.96, 6.98], [-2.01, -1.15, 8.25], [-2.01, -1.16, 11.05], [-8.04, 0.0, 12.32], [-2.01, -1.16, 15.42], [-2.01, 8.13, 16.69], [-2.01, 8.13, 19.48], [-2.01, -1.16, 20.75], [-2.01, 8.13, 23.85], [-4.01, 6.97, 25.11], [-4.33, -0.72, 27.89], [-2.15, 8.13, 29.12], [-5.06, 7.75, 43.42], [-2.05, 8.33, 42.47], [-3.05, 5.42, 41.59], [-5.06, 7.74, 40.25], [-2.05, 8.33, 39.21], [-3.05, 5.43, 38.09], [-5.06, 7.75, 37.03], [-1.98, 8.32, 36.06], [-3.05, 5.35, 34.74], [-5.03, 7.71, 33.92], [-1.85, 8.33, 32.97], [-2.81, 6.02, 31.08], [-8.08, -0.96, 43.42], [-5.06, -0.38, 42.47], [-6.07, -3.29, 41.59], [-8.08, -0.96, 40.25], [-5.06, -0.38, 39.21], [-6.07, -3.28, 38.09], [-8.08, -0.96, 37.03], [-5.17, -0.32, 35.91], [-5.99, -3.24, 34.63], [-8.01, -1.03, 33.7], [-5.37, -0.05, 32.14], [-6.14, -3.16, 31.18], [-4.06, 2.53, 43.42], [-1.04, 3.1, 42.47], [-2.05, 0.2, 41.59], [-4.06, 2.52, 40.25], [-1.04, 3.11, 39.21], [-2.04, 0.2, 38.09], [-4.06, 2.52, 37.03], [-1.03, 3.12, 35.96], [-2.18, 0.23, 34.78], [-4.12, 2.46, 33.62], [-1.42, 3.38, 32.59], [-2.03, -0.0, 31.44], [-9.09, 4.27, 43.42], [-6.07, 4.84, 42.47], [-7.08, 1.94, 41.59], [-9.09, 4.26, 40.25], [-6.07, 4.85, 39.21], [-7.07, 1.94, 38.09], [-9.08, 4.27, 37.03], [-6.09, 4.76, 35.92], [-7.1, 1.97, 34.44], [-7.2, -6.05, 33.82], [-6.14, 4.66, 32.6], [-8.09, 2.5, 30.72]], "relaxed_positions_A": [[-4.02, 0.01, 6.98], [-6.03, -1.15, 8.25], [-6.03, -1.16, 11.05], [-4.02, 6.97, 12.32], [-6.03, -1.16, 15.42], [-4.02, -2.32, 16.69], [-4.02, -2.32, 19.48], [-6.03, -1.16, 20.75], [-4.02, -2.32, 23.85], [-5.99, -3.48, 25.26], [-8.01, -0.19, 27.86], [-3.23, -2.5, 31.1], [-6.03, 3.49, 6.98], [-8.04, 2.33, 8.25], [-8.04, 2.32, 11.05], [-4.02, 0.0, 12.32], [-8.04, 2.32, 15.42], [-6.03, 1.16, 16.69], [-6.03, 1.16, 19.48], [-8.04, 2.32, 20.75], [-6.03, 1.16, 23.85], [-8.04, -0.01, 25.05], [-9.79, 3.63, 27.89], [-6.18, 1.38, 29.09], [-2.01, 3.49, 6.98], [-4.02, 2.33, 8.25], [-4.02, 2.32, 11.05], [0.0, 0.0, 12.32], [-4.02, 2.32, 15.42], [-2.01, 1.16, 16.69], [-2.01, 1.16, 19.48], [-4.02, 2.32, 20.75], [-2.01, 1.16, 23.85], [-4.03, -0.01, 25.16], [-6.77, 3.94, 27.93], [-2.24, 0.9, 28.83], [-4.02, 6.97, 6.98], [-6.03, 5.81, 8.25], [-6.03, 5.81, 11.05], [-2.01, 3.48, 12.32], [-6.03, 5.81, 15.42], [-4.02, 4.64, 16.69], [-4.02, 4.64, 19.48], [-6.03, 5.81, 20.75], [-4.02, 4.64, 23.85], [-6.05, 3.5, 25.18], [-5.6, -3.44, 28.15], [-4.21, 4.58, 29.12], [-6.03, -3.48, 6.98], [-8.04, -4.64, 8.25], [-8.04, -4.64, 11.05], [-6.03, 3.48, 12.32], [-8.04, -4.64, 15.42], [-8.04, 4.64, 16.69], [-8.04, 4.64, 19.48], [-8.04, -4.64, 20.75], [-8.04, 4.64, 23.85], [-8.04, -6.96, 25.09], [-2.06, 3.5, 27.94], [-7.5, -5.65, 31.06], [-8.04, 0.01, 6.98], [-2.01, 5.81, 8.25], [-2.01, 5.81, 11.05], [-6.03, -3.48, 12.32], [-2.01, 5.81, 15.42], [-8.04, -2.32, 16.69], [-8.04, -2.32, 19.48], [-2.01, 5.81, 20.75], [-8.04, -2.32, 23.85], [-2.0, 3.49, 25.08], [-4.68, 6.96, 27.77], [-8.53, -2.05, 29.75], [-8.04, -6.96, 6.98], [-2.01, -1.15, 8.25], [-2.01, -1.16, 11.05], [-8.04, 0.0, 12.32], [-2.01, -1.16, 15.42], [-2.01, 8.13, 16.69], [-2.01, 8.13, 19.48], [-2.01, -1.16, 20.75], [-2.01, 8.13, 23.85], [-3.98, 6.96, 25.1], [-4.41, -0.7, 27.9], [-2.17, 8.06, 29.0], [-5.13, 7.73, 43.22], [-2.11, 8.31, 42.26], [-3.12, 5.4, 41.39], [-5.13, 7.73, 40.05], [-2.11, 8.31, 39.0], [-3.11, 5.41, 37.89], [-5.13, 7.73, 36.83], [-2.08, 8.31, 35.94], [-3.12, 5.31, 34.64], [-5.05, 7.71, 33.78], [-1.9, 8.3, 32.93], [-2.84, 6.07, 30.98], [-8.15, -0.97, 43.22], [-5.13, -0.4, 42.26], [-6.13, -3.3, 41.39], [-8.14, -0.98, 40.05], [-5.13, -0.4, 39.0], [-6.13, -3.3, 37.89], [-8.14, -0.98, 36.83], [-5.18, -0.35, 35.76], [-6.05, -3.26, 34.55], [-8.06, -1.03, 33.59], [-5.41, -0.07, 32.18], [-6.19, -3.11, 31.15], [-4.12, 2.51, 43.22], [-1.11, 3.08, 42.26], [-2.11, 0.18, 41.39], [-4.12, 2.5, 40.05], [-1.1, 3.09, 39.0], [-2.11, 0.18, 37.89], [-4.12, 2.51, 36.83], [-1.07, 3.12, 35.82], [-2.22, 0.24, 34.72], [-4.17, 2.45, 33.51], [-1.46, 3.36, 32.57], [-2.08, 0.14, 31.47], [-9.15, 4.25, 43.22], [-6.13, 4.83, 42.26], [-7.14, 1.92, 41.39], [-9.15, 4.24, 40.05], [-6.13, 4.83, 39.0], [-7.14, 1.93, 37.89], [-9.15, 4.25, 36.83], [-6.13, 4.77, 35.84], [-7.13, 1.95, 34.47], [-7.21, -6.11, 33.74], [-6.13, 4.74, 32.59], [-8.25, 2.34, 30.61]], "largest_force_eV_per_A": 0.044}, "notes_on_the_results": {"warnings": ["The joined cell has rearranged, moving an atom of Se in InSe by 2.4 Å and an atom of Tm in TmTl by 1.5 Å, and another search could end elsewhere.", "The crystals have begun to react or mix, and the values include that. These atoms have lost at least half of their shortest bonds to their own crystal, and are bonded to the other: 2 Se of InSe (from In to Tm)."]}, "run_times": ["structure search with the learned potential PET-MAD and D3 (132 atoms): 258 s on 16 vCPUs (AMD EPYC).", "r²SCAN+rVV10 potentials and edges of a bulk crystal in our DFT code (4 atoms): 8 s on 16 vCPUs (Intel Xeon).", "HSE06 band edges of a bulk crystal in our DFT code (4 atoms): 13 s on 16 vCPUs (AMD EPYC).", "r²SCAN+rVV10 relaxation of a slab in our DFT code, 5 runs (48 to 132 atoms): 105 to 883 s each on 16 vCPUs (Intel Xeon).", "r²SCAN+rVV10 single point of a slab in our DFT code, 2 runs (132 atoms): 235 to 383 s each on 60 vCPUs (AMD EPYC, Intel Xeon).", "r²SCAN+rVV10 single point of a slab in our DFT code, 3 runs (48 to 84 atoms): 93 to 335 s each on 16 vCPUs (Intel Xeon)."]}